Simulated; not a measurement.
{"formula": "La9InGe3S21", "space_group": "R3", "property": "orbital make-up of the electronic states", "method": {"name": "r²SCAN, with Löwdin's projections of the states", "program": "our DFT code", "known_error": "In our tests on 61 crystals, our DFT code and VASP agreed within 0.05 eV on a centre and 1 point on a share nine times in ten, but another choice of orbitals often changes a share by 10 to 60% of itself, and typically moves a centre by 0.1 eV, or by 0.3 for an early metal's d and 0.7 for a metal's p."}, "notes": ["Our DFT code projects the states on free atoms' orbitals, made orthogonal by Löwdin's method, and our own script averages over energy, so counts and shares are approximate.", "A shell's centre is the mean energy of the middle 80% of its filled states, over all its element's atoms, and its marks are the means around their 10% and 90% points. Its count includes its share of the bonds, so a formally empty shell has one too.", "Energies are from the valence-band top, and states are counted down to −12 eV, or −17 for La 5d, In 5s, In 5p, Ge 4s, Ge 4p and S 3p. A shell may have gaps between its marks, so its centre is a mean and needn't be a level. Weight in a distant band can pull a mark far out, and the centre too.", "The shares of the highest filled and the lowest empty state are means over any states that are degenerate with them. Those within 0.3 eV can differ, since a flatter band nearby can outweigh that state.", "The rest of the states lies in shells that aren't named, such as most elements' outer s, or in no orbital, as between the atoms. Most metals' empty p shells aren't projected on, so their neighbours' counts and shares take in part of that weight.", "The d shell of La is wide enough to take in part of the neighbours' states, so its weight in the filled states can be too high.", "The f shell of La is empty in the free atom, so its count is mixed in from other states, and its weight in the filled states depends much on the projection.", "r²SCAN puts the empty f levels of La too low, so their share of the lowest empty states can be too high.", "These states are calculated without spin–orbit coupling, which would split In 5p.", "The remaining notes are on the crystal's structure and ground state.", "The gap in r²SCAN is typically 20 to 30% too narrow, by our tests."], "structure": {"cell": {"a": 18.019, "c": 17.584}, "sites": [["La", "9b", 0.0325, 0.1988, 0], ["La", "9b", 0.0353, 0.1878, 0.6625], ["La", "9b", 0.038, 0.2011, 0.3248], ["La", "9b", 0.1681, 0.7014, 0.4922], ["La", "9b", 0.1697, 0.7037, 0.1656], ["La", "9b", 0.1802, 0.7011, 0.8296], ["In", "3a", 0, 0, 0.4074], ["In", "3a", 0, 0, 0.9075], ["Ge", "9b", 0.0005, 0.6697, 0.0238], ["Ge", "9b", 0.0038, 0.3345, 0.5238], ["S", "9b", 0.0056, 0.6691, 0.8998], ["S", "9b", 0.0068, 0.3385, 0.3998], ["S", "9b", 0.0163, 0.5611, 0.4065], ["S", "9b", 0.0245, 0.1346, 0.4855], ["S", "9b", 0.0242, 0.1354, 0.8276], ["S", "9b", 0.025, 0.566, 0.7411], ["S", "9b", 0.0248, 0.5695, 0.0733], ["S", "9b", 0.0267, 0.1464, 0.1583], ["S", "9b", 0.121, 0.3529, 0.9077], ["S", "9b", 0.1234, 0.3607, 0.239], ["S", "9b", 0.1247, 0.3521, 0.5743], ["S", "9b", 0.1335, 0.1117, 0.9861], ["S", "9b", 0.1362, 0.1092, 0.3272], ["S", "9b", 0.1472, 0.1202, 0.6579]], "relaxed_in": "r²SCAN", "starting_structure": "a guess, made by putting other elements into another crystal's structure, and relaxing or resizing it with learned potentials"}, "values": {"filled_shells": {"La 5d": {"electrons_per_atom": 1.7, "centre_eV": null, "lower_mark_eV": null, "upper_mark_eV": -0.9}, "La 4f": {"electrons_per_atom": 0.2, "centre_eV": -1.27, "lower_mark_eV": -4.4, "upper_mark_eV": -0.3}, "In 5s": {"electrons_per_atom": 0.9, "centre_eV": -6.18, "lower_mark_eV": -12.1, "upper_mark_eV": -3.9}, "In 5p": {"electrons_per_atom": 1.6, "centre_eV": null, "lower_mark_eV": null, "upper_mark_eV": -1.9}, "Ge 4s": {"electrons_per_atom": 1.2, "centre_eV": -9.8, "lower_mark_eV": -13.6, "upper_mark_eV": -6.4}, "Ge 4p": {"electrons_per_atom": 2.2, "centre_eV": null, "lower_mark_eV": null, "upper_mark_eV": -2.6}, "S 3p": {"electrons_per_atom": 4.7, "centre_eV": -1.86, "lower_mark_eV": -4.3, "upper_mark_eV": -0.5}}, "shares_within_0.3_eV_of_the_valence_band_top_percent": {"S 3p": 90, "La 5d": 4, "La 4f": 3, "the rest": 3}, "shares_within_0.3_eV_of_the_conduction_band_bottom_percent": {"La 5d": 45, "S 3p": 15, "La 4f": 14, "Ge 4s": 8, "In 5s": 7, "Ge 4p": 1, "the rest": 10}, "shares_of_the_highest_filled_state_percent": {"S 3p": 93, "La 4f": 2, "La 5d": 2, "the rest": 3}, "shares_of_the_lowest_empty_state_percent": {"La 5d": 62, "La 4f": 9, "In 5s": 8, "S 3p": 7, "Ge 4s": 2, "Ge 4p": 2, "the rest": 10}}, "ground_state": {"method": "r²SCAN", "program": "our DFT code", "energy_above_hull_meV_per_atom": 0, "magnetic_order": "none"}, "notes_on_the_results": {"notes": ["Part of La 5d lies far down, among the s bands, which pull its lower mark down to −11.5 eV, and can pull its centre too, which comes out at −3.18 eV, so neither is given as a value.", "Part of In 5p lies far down, among the s bands, which pull its lower mark down to −13.3 eV, and can pull its centre too, which comes out at −6.06 eV, so neither is given as a value.", "Part of Ge 4p lies far down, among the s bands, which pull its lower mark down to −12.1 eV, and can pull its centre too, which comes out at −6.26 eV, so neither is given as a value."]}, "run_times": {"this_property": ["Our DFT code, r²SCAN single point with density of states (68 atoms, 3×3×3 k-mesh, 5×5×5 k-mesh for the density of states): 7.9 min on 16 vCPUs (AMD EPYC)."]}}